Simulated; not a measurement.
{"material": "I-4 Cu₂ZnGeTe₄(100) on I-42d AgAlSe₂(101)", "family": "junctions of semiconductors and insulators", "design": {"substrate": "AgAlSe2", "film": "Cu2ZnGeTe4", "fit": 1}, "method": "One abrupt interface between two stoichiometric slabs in vacuum, at 0 K, with the film strained to the substrate. Indices are on the axes of each space group's standard setting. Each crystal was relaxed beforehand in r²SCAN+rVV10 in VASP. The learned potential PET-MAD ranked its faces and endings, and with D3 chose the arrangement, and but for magnetic metals and some other magnets set the film's thinning and inner displacements and each slab's far face, which DFT holds as they are. r²SCAN+rVV10 in our DFT code (PAW, 480 eV, dipole correction) relaxed up to 6 Å on each side of the interface, and the same atoms of each slab alone, for up to three pairs of endings. The values are those of the pair with the highest work of separation less the cost of its two cuts, which is the potential's less what the bare slabs gain in DFT. That pair's bare film is then compared, by its shape, with a table, made once beforehand, of the substrates that this library's calculations relaxed for the same cut of its face. Here the most like of them lies clearly above the lowest in a cell that tiles this one, of those with no more paired anions. So the film is also started from that lowest slab, strained to fit, and relaxed and run in the same way as the search's. It ends 0.10 J/m² lower, so the work of separation, the film's bare levels and the dipole are that film's. The field that carries the film's band edges to the interface in the joined cell is still fitted with the search's own film. Band edges are those of the unstrained bulk crystals in HSE06, plus any spin–orbit shift, lined up by the atoms' potentials in each slab's middle, and followed to the interface along any field there. The spin–orbit shifts of Cu₂ZnGeTe₄ are HSE06's own, on that build. They're how far the whole zone's edges move, against the mean potential, when the coupling is turned on. The spin–orbit shifts of AgAlSe₂ are from r²SCAN in VASP.", "check_against_measurements": {"summary": "The valence offsets were compared with published measurements on 103 pairs, whatever face was measured, and the conduction offsets on 40, many of them derived from measured gaps. They were 0.91 and 0.93 eV off (root mean square). Half of the valence offsets were within 0.38 eV, but 19 missed by over 1 eV, and the worst by 3.9 eV. Sorted afterwards, those with a face that is said to be made neutral by a partly filled plane, or with a warning of a field, did no better than predicting no change, and those with a gap of over 6 eV were about 1.2 eV off. The work and the dipole are unchecked. About a fifth of the library was added after this comparison: most of its magnets, ordered alloys and semimetals, every crystal of over 24 atoms, and those with Pr, Nd or a noble gas.", "properties": {"valence offset": {"bar": "missed, with a mean error in a change of 0.92 eV, against a bar of 0.35 and 1.76 for predicting no change", "least_change_taken_as_resolved": "0.95 eV"}, "conduction offset": {"bar": "missed, with a mean error in a change of 0.70 eV, against a bar of 0.35 and 1.42 for predicting no change", "least_change_taken_as_resolved": "0.95 eV"}}}, "known_limit": "Our DFT code often warns that a k-mesh, which is shifted off Γ, lacks the crystal's symmetry. For 107 bulk crystals with that warning, the HSE06 gaps were within 0.1 eV of VASP's. Its effect on the slabs is untested.", "warnings": ["Nothing tests how far the two crystals would react in time, or whether this interface could be grown. Other faces, endings or oxygen contents can give very different values."], "caution": "Some of these results are doubtful; see the notes after them.", "substrate": {"formula": "AgAlSe2", "space_group": "I-42d", "lattice_lengths_A": [5.976, 5.976, 10.875], "face": "(101)", "cells_in_the_ending": 1, "outer_planes_before_relaxing": "Ag, Se at 0.7 Å, Ag at 1.3 Å, Se at 2.2 Å", "on_the_relaxed_bare_face": "each element's outermost atom lies at a depth of 0.0 Å for Se, 0.6 Å for Ag and 2.1 Å for Al", "hse06_gap_eV": 2.31, "r2scan_rvv10_gap_without_spin_orbit_coupling_eV": 1.78, "spin_orbit_coupling_included": true, "bare_ionisation_energy_eV": 6.16, "bare_electron_affinity_eV": 3.85}, "film": {"formula": "Cu2ZnGeTe4", "space_group": "I-4", "lattice_lengths_A": [5.994, 5.994, 11.93], "face": "(100)", "cells_in_the_ending": 1, "outer_planes_before_relaxing": "Te₂, Cu₂ZnGe at 1.6 Å, Te₄ at 3.1 Å (the cut goes through a plane of Te₄, and leaves it partly filled, with Te₂)", "on_the_relaxed_bare_face": "each element's outermost atom lies at a depth of 0.0 Å for Te, 1.3 Å for Ge, 1.4 Å for Zn and 1.9 Å for Cu", "note": "The lattice lengths are the unstrained crystal's, and the bare levels the strained film's.", "hse06_gap_eV": 0.33, "r2scan_rvv10_gap_without_spin_orbit_coupling_eV": 0.04, "spin_orbit_coupling_included": true, "bare_ionisation_energy_eV": 4.8, "bare_electron_affinity_eV": 4.48}, "fit": "1 cell of Cu₂ZnGeTe₄(100) on 2 of AgAlSe₂(101), with [010] along [010], in 74.2 Å² and 128 atoms; the film is strained by +4.0% and −0.3% in the plane and −2.2% along its normal", "values": {"valence_offset_eV": 1.21, "conduction_offset_eV": -0.78, "work_of_separation_J_per_m2": 0.39, "shortest_distance_across_A": 2.36, "interface_dipole_eV": null, "alignment": "straddling (type I), with the lower conduction edge in Cu₂ZnGeTe₄ and the higher valence edge in Cu₂ZnGeTe₄"}, "standard_errors": {}, "definitions": {"valence_offset_eV": "The film's valence edge less the substrate's.", "conduction_offset_eV": "The film's conduction edge less the substrate's.", "work_of_separation_J_per_m2": "The energy to part the interface into two relaxed slabs, with the film still strained.", "shortest_distance_across_A": "The shortest distance between an atom of the substrate and one of the film.", "interface_dipole_eV": "How far joining raises the film's levels against the substrate's, from where a common vacuum level puts them."}, "search": ["the learned potential PET-MAD, with D3's dispersion, relaxed 128 placings of 4 pairs of endings, and has a work of separation of 0.51 J/m² for this one, against its own bare slabs", "AgAlSe₂ ends, before relaxing and in one cell of its face, in Ag, Se at 0.7 Å, Ag at 1.3 Å, Se at 2.2 Å", "Cu₂ZnGeTe₄ ends, before relaxing and in one cell of its face, in Te₂, Cu₂ZnGe at 1.6 Å, Te₄ at 3.1 Å (the cut goes through a plane of Te₄, and leaves it partly filled, with Te₂)"], "other_endings": ["with AgAlSe₂ ending in Se, Al at 0.5 Å, Se at 1.1 Å, Al at 1.8 Å and Cu₂ZnGeTe₄ ending in another arrangement of the same planes, the search's own cells rank 0.06 J/m² behind in the same DFT, and that pair was taken no further", "with AgAlSe₂ ending in Se, Al at 0.5 Å, Se at 1.1 Å, Al at 1.8 Å, the search's own cells rank 0.08 J/m² behind in the same DFT, and that pair was taken no further"], "bonding": "shortest distance across 2.36 Å (Cu–Se, the film's atom first); contacts within 1.17 times their covalent radii and 0.7 Å of both atoms' shortest: Cu–Se 1.3 per nm² at 2.36 Å, Ge–Ag 1.3 per nm² at 2.64 Å, Cu–Ag 1.3 per nm² at 2.73 Å, Te–Se 1.3 per nm² at 2.76 Å, Te–Ag 6.7 per nm² at 2.82–3.04 Å", "structure": {"cell_A": [[5.976, 0.0, 0.0], [0.0, 12.409, 0.0], [0.0, 0.0, 57.6]], "symbols": "Se Al Se Al Se Ag Se Ag Se Al Se Al Se Ag Se Ag Se Al Se Al Se Ag Se Ag Se Al Se Al Se Ag Se Ag Se Al Se Al Se Ag Se Ag Se Al Se Al Se Ag Se Ag Se Al Se Al Se Ag Se Ag Se Al Se Al Se Ag Se Ag Te Te Cu Cu Zn Ge Te Te Te Te Cu Cu Zn Ge Te Te Te Te Cu Cu Zn Ge Te Te Te Te Cu Cu Zn Ge Te Te Te Te Cu Cu Zn Ge Te Te Te Te Cu Cu Zn Ge Te Te Te Te Cu Cu Zn Ge Te Te Te Te Cu Cu Zn Ge Te Te", "substrate_atoms": 64, "positions_from_the_learned_potential_A": [[1.58, 0.53, 6.73], [2.62, 2.25, 7.83], [1.66, 4.37, 7.55], [3.02, 6.14, 8.39], [4.63, 1.89, 8.97], [0.17, 3.98, 9.68], [4.26, 5.69, 10.4], [3.0, 1.4, 10.99], [1.49, 3.41, 11.89], [2.99, 5.21, 12.36], [4.7, 0.92, 13.01], [0.0, 2.83, 13.67], [4.48, 4.64, 14.13], [2.99, 0.45, 14.98], [1.28, 2.36, 15.63], [2.99, 4.27, 16.29], [4.48, 0.08, 17.13], [0.0, 1.89, 17.6], [4.7, 3.8, 18.25], [0.0, 5.71, 18.91], [1.49, 1.31, 19.37], [2.99, 3.33, 20.21], [1.28, 5.24, 20.87], [0.07, 0.92, 21.62], [4.46, 2.92, 22.41], [0.01, 4.7, 22.83], [1.76, 0.56, 23.67], [3.1, 2.47, 24.35], [1.47, 4.21, 24.69], [5.91, 0.11, 25.62], [4.49, 2.19, 26.29], [0.01, 4.45, 27.08], [4.57, 6.73, 6.73], [5.6, 8.46, 7.83], [4.64, 10.57, 7.55], [0.03, 12.35, 8.39], [1.64, 8.09, 8.97], [3.16, 10.18, 9.68], [1.27, 11.9, 10.4], [0.01, 7.61, 10.99], [4.48, 9.61, 11.89], [0.0, 11.42, 12.36], [1.71, 7.12, 13.01], [2.99, 9.04, 13.67], [1.49, 10.84, 14.13], [0.0, 6.65, 14.98], [4.26, 8.56, 15.63], [5.98, 10.47, 16.29], [1.49, 6.29, 17.13], [2.99, 8.09, 17.6], [1.71, 10.0, 18.25], [2.99, 11.91, 18.91], [4.48, 7.52, 19.37], [0.0, 9.53, 20.21], [4.26, 11.44, 20.87], [2.81, 7.26, 21.4], [1.48, 9.28, 22.33], [2.96, 11.08, 22.85], [4.7, 6.7, 23.15], [5.89, 8.59, 23.99], [4.46, 10.43, 24.57], [2.88, 6.42, 24.93], [0.81, 7.72, 25.95], [3.0, 9.12, 26.31], [4.15, 1.58, 50.67], [0.18, 3.56, 50.87], [2.26, 8.88, 48.43], [5.61, 5.1, 48.99], [2.07, 2.6, 49.21], [5.66, 11.95, 49.52], [0.6, 7.19, 47.88], [3.8, 10.68, 47.87], [3.61, 4.2, 47.76], [0.71, 1.09, 47.6], [5.14, 2.71, 46.33], [2.22, 11.96, 46.25], [5.09, 8.93, 46.34], [2.17, 5.78, 46.25], [3.69, 1.14, 44.9], [0.62, 4.22, 44.83], [0.76, 10.42, 44.83], [3.67, 7.34, 44.75], [2.18, 8.89, 43.36], [5.17, 5.78, 43.36], [2.18, 2.67, 43.36], [5.17, 11.98, 43.36], [0.7, 7.34, 41.97], [3.61, 10.43, 41.9], [3.75, 4.22, 41.9], [0.68, 1.13, 41.82], [5.17, 2.68, 40.43], [2.19, 11.99, 40.43], [5.17, 8.88, 40.43], [2.18, 5.78, 40.43], [3.69, 1.14, 39.04], [0.62, 4.22, 38.97], [0.76, 10.42, 38.97], [3.67, 7.34, 38.89], [2.18, 8.89, 37.5], [5.17, 5.78, 37.5], [2.18, 2.67, 37.5], [5.17, 11.98, 37.5], [0.7, 7.34, 36.11], [3.61, 10.43, 36.03], [3.75, 4.22, 36.03], [0.68, 1.13, 35.96], [5.17, 2.68, 34.57], [2.19, 11.99, 34.57], [5.17, 8.88, 34.57], [2.18, 5.78, 34.57], [3.69, 1.14, 33.18], [0.62, 4.22, 33.1], [0.76, 10.42, 33.1], [3.67, 7.34, 33.03], [2.22, 8.91, 31.63], [5.19, 5.79, 31.61], [2.17, 2.67, 31.65], [5.18, 11.99, 31.65], [0.78, 7.32, 30.26], [3.75, 10.37, 30.17], [3.65, 4.22, 30.19], [0.49, 1.3, 30.05], [4.66, 2.56, 28.59], [2.04, 11.93, 29.3], [5.45, 8.88, 28.58], [1.93, 5.56, 28.58], [0.98, 10.7, 27.41], [4.09, 6.73, 27.48]], "relaxed_positions_A": [[1.58, 0.53, 6.73], [2.62, 2.25, 7.83], [1.66, 4.37, 7.55], [3.02, 6.14, 8.39], [4.63, 1.89, 8.97], [0.17, 3.98, 9.68], [4.26, 5.69, 10.4], [3.0, 1.4, 10.99], [1.49, 3.41, 11.89], [2.99, 5.21, 12.36], [4.7, 0.92, 13.01], [0.0, 2.83, 13.67], [4.48, 4.64, 14.13], [2.99, 0.45, 14.98], [1.28, 2.36, 15.63], [2.99, 4.27, 16.29], [4.48, 0.08, 17.13], [0.0, 1.89, 17.6], [4.7, 3.8, 18.25], [0.0, 5.71, 18.91], [1.49, 1.31, 19.37], [2.99, 3.33, 20.21], [1.28, 5.24, 20.87], [0.0, 0.99, 21.59], [4.45, 3.01, 22.45], [0.03, 4.77, 22.86], [1.73, 0.67, 23.65], [3.12, 2.54, 24.41], [1.47, 4.31, 24.74], [5.96, 0.1, 25.58], [4.45, 2.07, 26.36], [-0.02, 4.33, 27.1], [4.57, 6.73, 6.73], [5.6, 8.46, 7.83], [4.64, 10.57, 7.55], [0.03, 12.35, 8.39], [1.64, 8.09, 8.97], [3.16, 10.18, 9.68], [1.27, 11.9, 10.4], [0.01, 7.61, 10.99], [4.48, 9.61, 11.89], [0.0, 11.42, 12.36], [1.71, 7.12, 13.01], [2.99, 9.04, 13.67], [1.49, 10.84, 14.13], [0.0, 6.65, 14.98], [4.26, 8.56, 15.63], [5.98, 10.47, 16.29], [1.49, 6.29, 17.13], [2.99, 8.09, 17.6], [1.71, 10.0, 18.25], [2.99, 11.91, 18.91], [4.48, 7.52, 19.37], [0.0, 9.53, 20.21], [4.26, 11.44, 20.87], [2.84, 7.24, 21.45], [1.5, 9.33, 22.31], [2.91, 11.18, 22.81], [4.74, 6.78, 23.23], [5.85, 8.76, 23.93], [4.38, 10.53, 24.55], [2.85, 6.5, 24.99], [0.82, 8.05, 25.98], [3.27, 9.06, 26.39], [4.18, 1.39, 50.71], [0.21, 3.37, 50.91], [2.29, 8.69, 48.47], [5.64, 4.91, 49.03], [2.1, 2.41, 49.25], [5.69, 11.75, 49.56], [0.63, 7.0, 47.92], [3.83, 10.48, 47.91], [3.64, 4.01, 47.8], [0.74, 0.9, 47.64], [5.17, 2.52, 46.37], [2.25, 11.76, 46.29], [5.12, 8.74, 46.38], [2.2, 5.59, 46.29], [3.72, 0.94, 44.94], [0.65, 4.03, 44.87], [0.79, 10.23, 44.87], [3.7, 7.14, 44.79], [2.21, 8.69, 43.4], [5.2, 5.59, 43.4], [2.21, 2.48, 43.4], [5.2, 11.79, 43.4], [0.73, 7.15, 42.01], [3.64, 10.23, 41.94], [3.78, 4.03, 41.94], [0.71, 0.94, 41.86], [5.2, 2.49, 40.47], [2.22, 11.79, 40.47], [5.2, 8.68, 40.47], [2.21, 5.58, 40.47], [3.72, 0.94, 39.08], [0.65, 4.03, 39.0], [0.79, 10.23, 39.0], [3.7, 7.14, 38.93], [2.21, 8.69, 37.54], [5.2, 5.59, 37.54], [2.21, 2.48, 37.54], [5.2, 11.79, 37.54], [0.73, 7.15, 36.15], [3.64, 10.23, 36.07], [3.78, 4.03, 36.07], [0.71, 0.94, 36.0], [5.2, 2.49, 34.61], [2.22, 11.79, 34.6], [5.2, 8.68, 34.61], [2.21, 5.58, 34.61], [3.72, 0.94, 33.22], [0.65, 4.03, 33.14], [0.79, 10.23, 33.14], [3.7, 7.14, 33.07], [2.24, 8.72, 31.72], [5.22, 5.61, 31.65], [2.2, 2.45, 31.64], [5.24, 11.83, 31.69], [0.83, 7.14, 30.32], [3.74, 10.19, 30.29], [3.67, 4.05, 30.24], [0.56, 1.02, 29.95], [4.75, 2.45, 28.67], [2.05, 11.59, 29.16], [5.29, 8.62, 28.8], [1.89, 5.33, 28.63], [0.75, 10.44, 27.36], [4.04, 6.57, 27.55]], "largest_force_eV_per_A": 0.04}, "notes_on_the_results": {"warnings": ["Cu₂ZnGeTe₄'s bare levels, and so the dipole, are those of its partly filled plane, and may be far from a real surface's. So may the line-up, where the crystals hardly bond.", "Spin–orbit coupling may close or invert Cu₂ZnGeTe₄'s gap, so its edges may be out by a few tenths of an eV.", "r²SCAN all but closes Cu₂ZnGeTe₄'s gap, so its edges are less sure.", "Alone, the slab of Cu₂ZnGeTe₄ has rearranged, moving an atom of Cu by 4.2 Å. Its bare levels are that slab's, and the work is measured against it.", "The joined cell is the search's own, and wasn't started again from the lower bare film, so it may not be the lowest. A lower one would have a higher work, and could have another line-up and dipole.", "The comparison with measurements had each search's own bare slabs and joined cell, so it doesn't test a work that is found this way.", "The comparison with measurements had no search of the whole zone, and took every spin–orbit shift from r²SCAN, so it doesn't test how the edges of Cu₂ZnGeTe₄ are found here."], "why_null": "Values of interface_dipole_eV that aren't known to be sound are left out."}, "run_times": ["structure search with the learned potential PET-MAD and D3 (128 atoms): 372 s on 16 vCPUs (Intel Xeon).", "r²SCAN+rVV10 potentials and edges of a bulk crystal in our DFT code, 2 runs (8 atoms): 6 to 10 s each on 16 vCPUs (AMD EPYC).", "HSE06 band edges of a bulk crystal in our DFT code, 2 runs (8 atoms): 9 to 16 s each on 16 vCPUs (AMD EPYC).", "r²SCAN+rVV10 relaxation of a slab in our DFT code, 7 runs (64 to 128 atoms): 44 to 905 s each on 16 vCPUs (AMD EPYC, Intel Xeon).", "r²SCAN+rVV10 single point of a slab in our DFT code, 7 runs (64 to 128 atoms): 44 to 510 s each on 16 vCPUs (AMD EPYC, Intel Xeon).", "r²SCAN+rVV10 relaxation of the film that starts from the table's slab in our DFT code (64 atoms): 99 s on 16 vCPUs (Intel Xeon).", "r²SCAN+rVV10 single point of the film that starts from the table's slab in our DFT code (64 atoms): 78 s on 16 vCPUs (Intel Xeon).", "HSE06 band edges of AgAlSe₂, at listed points and over the zone, in our DFT code (8 atoms): 15 s on 16 vCPUs (AMD EPYC).", "HSE06 band edges of Cu₂ZnGeTe₄, at listed points and over the zone, in our DFT code (8 atoms): 28 s on 16 vCPUs (Intel Xeon).", "HSE06 band edges of Cu₂ZnGeTe₄ over the zone, without and with spin–orbit coupling, each started from r²SCAN, in our DFT code (8 atoms): 284 s on 16 vCPUs (Intel Xeon)."]}